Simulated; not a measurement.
{"title": "Ordered monolayers of R–COOH (R = benzyl) on bare Al(111)", "method": "Plane-wave PAW DFT in VASP 6.6.1, at 0 K with no vibrations. rev-vdW-DF2 relaxed the structures, and r²SCAN+rVV10, optB88-vdW and BEEF-vdW are single points on those. The three vdW-DFs use VASP's recommended PAW datasets at 500 eV, and r²SCAN+rVV10 harder ones at 600 eV. The single points have real-space projectors, a dipole correction and on a metal a finer mesh of k-points than the relaxations. Smearing is Gaussian, of 0.15 eV on a metal and otherwise 0.03, and energies are extrapolated to none. At each density, rigid molecules with extended chains were packed from random starts, the learned potential PET-MAD-S with D3 relaxed and varied the best of those, and DFT relaxed the lowest few. The free molecule is the lowest of up to four conformers, with its chain extended.", "known_errors": "This kind of calculation missed our marks against measured monolayers, each of which was compared at its measured density, or else at the one with the lowest energy per molecule. For 33 layers the change of work function was off by 0.5 to 0.6 eV (69 to 87%, by the functional), mostly too negative, which is about as poor as guessing one value. Only 8 of those were measured from a clean face, and there rev-vdW-DF2 was off by 0.4 eV (56%). The tilts of 22 were off by 23° (109%), mostly too large. The thicknesses of 13 were off by 18%, and the densities of 18 by 19%, both mostly too small. The energies are unchecked. A second, harder search of 55 random layers found a packing over 0.1 eV lower for 3 of them, by up to 0.3 eV (16%). It moved their changes of work function, which depend strongly on the packing, by about 0.14 eV (12%) on average, and by up to 1.6 eV. Finer k-points moved 16 layers' energies by at most 0.02 eV (0.3% on average). The layer is a perfect crystal with at most three molecules in its cell, on a flat face. So small a cell can space the heads unevenly, which overstates a layer's crowding. A real layer has disordered chains, domains and pinholes, and may rebuild the face, as thiolates do on Cu, Ag and Au by binding adatoms. The search started from the stated form of the head, with acidic protons free to move, so another form may be lower. No barrier to forming the layer, or to its falling apart, was calculated. The energies leave out the entropy that a gas loses on binding, and any solvent, so they don't by themselves say which density forms. ", "face": {"name": "bare Al(111)", "made": "The slab was cut from the bulk crystal, with 4 atomic layers. The lowest 2 are held at the bulk's places. It keeps the lattice constants of r²SCAN+rVV10, and was relaxed again in each layer's own cell.", "known_error": "This slab is thin: in single points with six more planes, three layers bound 0.05 to 0.14 eV (3 to 4%) more weakly, and their changes of work function were up to 0.1 eV (8%) more negative."}, "molecule": {"formula": "C₈H₈O₂", "smiles": "OC(=O)Cc1ccccc1", "R": "benzyl"}, "equation": "R–COOH → RCOO* + ½ H₂", "notation": "* marks what is on the face, and a negative energy is downhill from the clean face and the gas. A tilt is from the face's normal, and the thickness runs from the clean face's highest atom to each molecule's highest, both other than H, and is averaged over the cell's molecules. The change of work function is that of the vacuum level over the face, against that under the slab.", "layers": [{"molecules_per_nm²": 4.84, "area_per_molecule_Å²": 20.7, "molecules_in_the_cell": 2, "k_points": "6×8", "energy_of_the_equation_per_molecule_eV": {"rev-vdW-DF2": -2.08, "r²SCAN+rVV10": -2.16, "optB88-vdW": -2.38, "BEEF-vdW": -1.69}, "energy_per_area_in_rev-vdW-DF2_eV_per_nm²": -10.1, "change_of_work_function_eV": {"rev-vdW-DF2": -1.45, "r²SCAN+rVV10": -1.6, "optB88-vdW": -1.4, "BEEF-vdW": -1.38}, "work_function_of_the_clean_slab_eV": {"rev-vdW-DF2": 4.24, "r²SCAN+rVV10": 4.16, "optB88-vdW": 4.21, "BEEF-vdW": 4.27}, "tilt_of_each_tail_degrees": [36, 41], "thickness_Å": 7.5, "each_molecule's_bonds_to_the_face_Å": ["O–Al 1.94, O–Al 1.94", "O–Al 1.93, O–Al 1.93"], "packings_relaxed_with_the_potential": 80, "DFT's_other_packings_above_it_eV_per_molecule": [0.03, 0.03]}, {"molecules_per_nm²": 4.15, "area_per_molecule_Å²": 24.1, "molecules_in_the_cell": 2, "k_points": "6×6", "energy_of_the_equation_per_molecule_eV": {"rev-vdW-DF2": -2.13, "r²SCAN+rVV10": -2.18, "optB88-vdW": -2.43, "BEEF-vdW": -1.76}, "energy_per_area_in_rev-vdW-DF2_eV_per_nm²": -8.8, "change_of_work_function_eV": {"rev-vdW-DF2": -1.24, "r²SCAN+rVV10": -1.37, "optB88-vdW": -1.2, "BEEF-vdW": -1.17}, "work_function_of_the_clean_slab_eV": {"rev-vdW-DF2": 4.24, "r²SCAN+rVV10": 4.17, "optB88-vdW": 4.22, "BEEF-vdW": 4.28}, "tilt_of_each_tail_degrees": [50, 66], "thickness_Å": 6.9, "each_molecule's_bonds_to_the_face_Å": ["O–Al 1.92, O–Al 1.92", "O–Al 1.93, O–Al 1.95"], "packings_relaxed_with_the_potential": 80, "DFT's_other_packings_above_it_eV_per_molecule": [0.02, 0.03]}, {"molecules_per_nm²": 3.63, "area_per_molecule_Å²": 27.6, "molecules_in_the_cell": 1, "k_points": "7×8", "energy_of_the_equation_per_molecule_eV": {"rev-vdW-DF2": -2.31, "r²SCAN+rVV10": -2.33, "optB88-vdW": -2.61, "BEEF-vdW": -2.02}, "energy_per_area_in_rev-vdW-DF2_eV_per_nm²": -8.4, "change_of_work_function_eV": {"rev-vdW-DF2": -1.29, "r²SCAN+rVV10": -1.4, "optB88-vdW": -1.26, "BEEF-vdW": -1.22}, "work_function_of_the_clean_slab_eV": {"rev-vdW-DF2": 4.25, "r²SCAN+rVV10": 4.17, "optB88-vdW": 4.23, "BEEF-vdW": 4.29}, "tilt_of_each_tail_degrees": [69], "thickness_Å": 6.5, "each_molecule's_bonds_to_the_face_Å": ["O–Al 1.92, O–Al 1.92"], "packings_relaxed_with_the_potential": 70, "DFT's_other_packings_above_it_eV_per_molecule": [0.04]}], "between_the_densities": {"molecules_per_nm²_with_the_lowest_energy_per_molecule": {"rev-vdW-DF2": 3.63, "r²SCAN+rVV10": 3.63, "optB88-vdW": 3.63, "BEEF-vdW": 3.63}, "one_density_is_within_0.05_eV_of_the_lowest_in_every_method": true, "energy_of_each_added_molecule_eV": {"from 3.63 to 4.15 per nm²": {"rev-vdW-DF2": -0.9, "r²SCAN+rVV10": -1.1, "optB88-vdW": -1.2, "BEEF-vdW": 0.1}, "from 4.15 to 4.84 per nm²": {"rev-vdW-DF2": -1.7, "r²SCAN+rVV10": -2.0, "optB88-vdW": -2.1, "BEEF-vdW": -1.3}}, "note": "An added molecule's energy is a small difference between two layers, which magnifies their errors several times."}, "structure_of_one_layer": {"molecules_per_nm²": 4.15, "cell_Å": [[-5.641, -4.885, 0.0], [1.41, -7.327, 0.0], [0.0, 0.0, 36.0]], "atoms_Å": ["Al 0.00 -3.26 1.00 held", "Al -4.23 -8.96 3.30 held", "Al -2.80 -9.76 5.64", "Al -2.84 -3.26 8.18", "Al 0.00 -8.14 1.00 held", "Al 0.00 -1.63 3.30 held", "Al -4.23 -7.33 5.72", "Al -2.81 -8.17 8.22", "Al -4.23 -5.70 1.00 held", "Al -2.82 -6.51 3.30 held", "Al -1.43 -7.36 5.59", "Al -0.01 -8.14 7.90", "Al -4.23 -10.58 1.00 held", "Al -4.23 -4.07 3.30 held", "Al -2.87 -4.88 5.60", "Al -1.43 -5.73 7.79", "Al -2.82 -3.26 1.00 held", "Al -1.41 -4.07 3.30 held", "Al 0.01 -4.87 5.59", "Al -4.21 -10.62 7.91", "Al -2.82 -8.14 1.00 held", "Al -1.41 -8.96 3.30 held", "Al -1.42 -2.49 5.67", "Al -0.03 -3.32 8.14", "Al -1.41 -5.70 1.00 held", "Al 0.00 -6.51 3.30 held", "Al 0.01 -0.03 5.62", "Al -4.25 -5.71 8.22", "O -4.11 -5.98 10.11", "C -3.56 -6.97 10.72", "O -2.94 -7.91 10.12", "C -3.76 -7.05 12.21", "C -2.59 -7.37 13.12", "C -2.74 -7.04 14.47", "C -1.76 -7.38 15.41", "C -0.60 -8.03 14.99", "C -0.43 -8.32 13.64", "C -1.42 -8.01 12.70", "H -4.50 -7.87 12.33", "H -4.26 -6.13 12.54", "H -3.65 -6.53 14.81", "H -1.90 -7.12 16.46", "H 0.19 -8.27 15.71", "H 0.50 -8.79 13.29", "H -1.28 -8.27 11.65", "O -2.55 -3.40 10.08", "C -1.42 -3.65 10.64", "O -0.30 -3.44 10.07", "C -1.48 -4.26 12.02", "C -0.21 -4.81 12.61", "C 0.72 -5.52 11.83", "C 1.91 -5.98 12.39", "C 2.17 -5.79 13.75", "C 1.24 -5.12 14.54", "C 0.06 -4.63 13.97", "H -2.23 -5.07 11.95", "H -1.94 -3.52 12.69", "H 0.53 -5.69 10.77", "H 2.63 -6.48 11.73", "H 3.11 -6.14 14.19", "H 1.44 -4.97 15.61", "H -0.65 -4.08 14.60"]}, "run_times": ["rev-vdW-DF2 relaxation of a molecule in VASP, with the learned potential PET-MAD-S choosing the steps, 2 runs (18 atoms): 328 to 359 s each on 32 vCPUs (AMD EPYC).", "single points of a molecule in VASP, in rev-vdW-DF2, optB88-vdW, BEEF-vdW (18 atoms): 261 s on 32 vCPUs (Intel Xeon).", "single points of a molecule in VASP, in r²SCAN+rVV10 (18 atoms): 386 s on 32 vCPUs (AMD EPYC).", "rev-vdW-DF2 relaxation of a molecule in VASP, with the learned potential PET-MAD-S choosing the steps (2 atoms): 160 s on 8 vCPUs (AMD EPYC).", "single points of a molecule in VASP, in rev-vdW-DF2, optB88-vdW, BEEF-vdW (2 atoms): 206 s on 8 vCPUs (AMD EPYC).", "single points of a molecule in VASP, in r²SCAN+rVV10 (2 atoms): 183 s on 8 vCPUs (AMD EPYC).", "search over packings with the learned potential PET-MAD-S and D3, 2 runs (58 to 62 atoms): 326 to 379 s each on 32 vCPUs (AMD EPYC, Intel Xeon).", "rev-vdW-DF2 relaxation in VASP, with the learned potential PET-MAD-S choosing the steps, 6 runs (58 to 62 atoms): 451 to 1,361 s each on 32 vCPUs (AMD EPYC, Intel Xeon).", "rev-vdW-DF2 relaxation in VASP, with the learned potential PET-MAD-S choosing the steps, 12 runs (16 to 33 atoms): 279 to 1,222 s each on 16 vCPUs (AMD EPYC, Intel Xeon).", "single points in VASP, in rev-vdW-DF2, optB88-vdW, BEEF-vdW, 4 runs (58 to 62 atoms): 841 to 1,641 s each on 32 vCPUs (AMD EPYC, Intel Xeon).", "single points in VASP, in rev-vdW-DF2, optB88-vdW, BEEF-vdW, 6 runs (16 to 33 atoms): 394 to 1,048 s each on 16 vCPUs (AMD EPYC, Intel Xeon).", "single points in VASP, in r²SCAN+rVV10, 6 runs (16 to 62 atoms): 516 to 2,292 s each on 32 vCPUs (AMD EPYC, Intel Xeon).", "single points in VASP, in rev-vdW-DF2, with spin, 2 runs (58 to 62 atoms): 345 to 772 s each on 32 vCPUs (AMD EPYC).", "search over packings with the learned potential PET-MAD-S and D3 (33 atoms): 135 s on 16 vCPUs (Intel Xeon).", "single points in VASP, in rev-vdW-DF2, with spin (33 atoms): 321 s on 16 vCPUs (AMD EPYC)."]}